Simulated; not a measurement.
{"series": "Single impacts of H on a rearranged form of amorphous Si₃N₄ with NH₂ and NH, along the normal, aimed at point 1 of an evenly scattered sequence", "what_changes": "the impact's energy", "about": "These values are gathered from the members' own records, and the series may have further members that aren't given here. A pair of members is compared in the methods that have both. The methods disagree on it if two put it in opposite orders, each by more than any stated margin, and it's otherwise too close to tell if one is within that margin. Signs are counted likewise. A percentage is null where the mean size is within the margin. Agreement between methods doesn't show that they're right.", "quantities": [{"quantity": "the greatest kinetic energy of any of the slab's atoms, in eV", "methods_and_checks": ["Each value is from one trajectory of a neutral atom into a slab at rest, by Born–Oppenheimer dynamics in VASP in the functional that is named. It hasn't been checked against measurements."], "members": [{"member": "5 eV", "note": "Its own record lists a doubt.", "r²SCAN": 0.25}, {"member": "25 eV", "note": "Its own record lists a doubt.", "r²SCAN": 1.75}]}, {"quantity": "the potential energy at the step with the greatest force on the projectile, in eV", "methods_and_checks": ["Single points in VASP on structures from one r²SCAN trajectory for each member, counted from the slab at rest and the projectile far away. All the methods share those structures, and what an impact leaves is partly chance, so their agreement doesn't make a jump between members a trend. No such energy has been checked against a measurement."], "members": [{"member": "5 eV", "note": "Its own record lists a doubt.", "r²SCAN": 3.72, "r²SCAN+rVV10": 3.68, "PBEsol": 3.55, "RPBE": 3.93}, {"member": "25 eV", "note": "Its own record lists a doubt.", "r²SCAN": 18.14, "r²SCAN+rVV10": 18.12, "PBEsol": 17.98, "RPBE": 18.35}], "agreement": {"margin": 0.2, "all methods": {"on_each_member's_sign": {"agree": 2, "disagree": 0}, "on_each_pair's_order": {"agree": 1, "disagree": 0}}, "r²SCAN+rVV10 against r²SCAN": {"on_each_member's_sign": {"agree": 2, "disagree": 0}, "on_each_pair's_order": {"agree": 1, "disagree": 0}, "mean_difference": -0.03, "mean_absolute_difference_as_percent_of_the_mean_size": 0.3, "mean_absolute_difference_in_changes_between_members_as_percent_of_their_mean_size": 0.1}, "PBEsol against r²SCAN": {"on_each_member's_sign": {"agree": 2, "disagree": 0}, "on_each_pair's_order": {"agree": 1, "disagree": 0}, "mean_difference": -0.165, "mean_absolute_difference_as_percent_of_the_mean_size": 1.5, "mean_absolute_difference_in_changes_between_members_as_percent_of_their_mean_size": 0.1}, "RPBE against r²SCAN": {"on_each_member's_sign": {"agree": 2, "disagree": 0}, "on_each_pair's_order": {"agree": 1, "disagree": 0}, "mean_difference": 0.21, "mean_absolute_difference_as_percent_of_the_mean_size": 1.9, "mean_absolute_difference_in_changes_between_members_as_percent_of_their_mean_size": 0.0}}}]}